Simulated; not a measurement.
{"material": "I4/mmm MoSi₂(110) on Cmc2₁ Bi₂SiO₅(100)", "family": "metals on semiconductors and insulators", "design": {"substrate": "Bi2SiO5", "film": "MoSi2", "fit": 1}, "method": "One abrupt interface between two stoichiometric slabs in vacuum, at 0 K, with the film strained to the substrate. Indices are on the axes of each space group's standard setting. Each crystal was relaxed beforehand in r²SCAN+rVV10 in VASP. The learned potential PET-MAD ranked its faces and endings, and with D3 chose the arrangement, and but for magnetic metals and some other magnets set the film's thinning and inner displacements and each slab's far face, which DFT holds as they are. r²SCAN+rVV10 in our DFT code (PAW, 480 eV, dipole correction) relaxed up to 6 Å on each side of the interface, and the same atoms of each slab alone, for up to three pairs of endings. The values are those of the pair with the highest work of separation less the cost of its two cuts, which is the potential's less what the bare slabs gain in DFT. Band edges are those of the unstrained bulk crystals in HSE06, plus any spin–orbit shift from r²SCAN in VASP, lined up by the atoms' potentials in each slab's middle, and followed to the interface along any field there.", "check_against_measurements": {"summary": "The barriers were compared with published measurements on 249 pairs, whatever face was measured and with a pair's two barriers related by its measured gap, and were 0.45 eV off for electrons and 0.53 for holes (root mean square), with the largest misses on wide gaps. Their differences between two substrates under one metal beat predicting none, though for electrons only narrowly without the gaps of over 5 eV, but those between two metals on one substrate didn't: they were 0.44 eV off against 0.38, though 70% of those measured at 0.2 eV or more had the right sign. The works were compared with those of 62 pairs, mostly from liquid drops on ceramics or glass and then raised by 28% (the median by which the solid metals' calculated surface energies exceed their liquids' measured surface tensions), and were 0.76 J/m² too high on average, most of all on nitrides, SiC and diamond, and their differences were worse than predicting none (1.04 against 0.54 J/m²). The dipole is unchecked. Where two metals' barriers were calculated to differ by 0.65 eV or more, the measured difference was typically a third of that, so a ranking of metals is the calculation's, and may not hold in real contacts. The 25 electron barriers that were calculated at 0.6 eV or less, with 1.5 eV or more for holes, were 0.5 eV too low on average. About a fifth of the library was added after this comparison: most of its magnets, ordered alloys and semimetals, every crystal of over 24 atoms, and those with Pr, Nd or a noble gas. Eleven electron barriers with those metals, seven of them Cr's, were then 0.77 eV off, or 0.43 without Cr on BN, which was 2.2 eV too low. Three more were stopped unfinished.", "properties": {"electron barrier": {"bar": "missed, with an error in a change of substrate of 0.63 eV, against a bar of 0.40 and 1.31 for predicting no change", "least_change_taken_as_resolved": "0.65 eV"}, "hole barrier": {"bar": "missed, with an error in a change of substrate of 0.80 eV, against a bar of 0.40 and 1.71 for predicting no change", "least_change_taken_as_resolved": "0.8 eV"}}, "failed": {"a barrier's change between two metals on one substrate": "an error of 0.44 eV, against a bar of 0.40 and 0.38 for predicting no change", "work of separation": "an error in a change of 1.04 J/m², against a bar of 0.45 and 0.54 for predicting no change"}}, "warnings": ["Nothing tests how far the two crystals would react in time, or whether this interface could be grown. Other faces, endings or oxygen contents can give very different values."], "caution": "Some of these results are doubtful; see the notes after them.", "substrate": {"formula": "Bi2SiO5", "space_group": "Cmc2_1", "lattice_lengths_A": [15.134, 5.467, 5.31], "face": "(100)", "cells_in_the_ending": 1, "outer_planes_before_relaxing": "O₂, Bi₂ at 1.3 Å, O₂ at 2.4 Å (the cut goes through a plane of O₄, and leaves it partly filled, with O₂)", "on_the_relaxed_bare_face": "each element's outermost atom lies at a depth of 0.0 Å for O, 0.1 Å for Bi and 3.6 Å for Si", "r2scan_rvv10_gap_without_spin_orbit_coupling_eV": 3.26, "spin_orbit_coupling_included": true, "bare_ionisation_energy_eV": 7.15}, "film": {"formula": "MoSi2", "space_group": "I4/mmm", "lattice_lengths_A": [3.198, 3.198, 7.817], "face": "(110)", "cells_in_the_ending": 1, "outer_planes_before_relaxing": "MoSi₂, MoSi₂ at 2.3 Å", "on_the_relaxed_bare_face": "each element's outermost atom lies at a depth of 0.0 Å for Si and 0.1 Å for Mo", "note": "The lattice lengths are the unstrained crystal's, and the bare levels the strained film's.", "bare_work_function_eV": 4.17}, "fit": "5 cells of MoSi₂(110) on 3 of Bi₂SiO₅(100), with [001] along [01-1], in 87.1 Å² and 234 atoms; the film is strained by +1.6% and −3.0% in the plane and +0.4% along its normal", "values": {"hole_barrier_eV": 2.74, "work_of_separation_J_per_m2": 1.56, "shortest_distance_across_A": 1.69, "interface_dipole_eV": -0.25}, "standard_errors": {}, "definitions": {"hole_barrier_eV": "The Fermi level less the substrate's valence edge.", "work_of_separation_J_per_m2": "The energy to part the interface into two relaxed slabs, with the film still strained.", "shortest_distance_across_A": "The shortest distance between an atom of the substrate and one of the film.", "interface_dipole_eV": "How far joining raises the film's levels against the substrate's, from where a common vacuum level puts them."}, "search": ["the learned potential PET-MAD, with D3's dispersion, relaxed 32 placings, and has a work of separation of 1.60 J/m² for this one", "Bi₂SiO₅ ends, before relaxing and in one cell of its face, in O₂, Bi₂ at 1.3 Å, O₂ at 2.4 Å (the cut goes through a plane of O₄, and leaves it partly filled, with O₂)", "MoSi₂ ends, before relaxing and in one cell of its face, in MoSi₂, MoSi₂ at 2.3 Å"], "bonding": "shortest distance across 1.69 Å (Si–O, the film's atom first); contacts within 1.17 times their covalent radii and 0.7 Å of both atoms' shortest: Si–O 4.6 per nm² at 1.69–1.73 Å, Mo–O 5.7 per nm² at 2.14–2.35 Å, Si–Bi 2.3 per nm² at 2.70–2.76 Å, Mo–Bi 2.3 per nm² at 2.82–3.25 Å", "structure": {"cell_A": [[5.31, 5.467, 0.0], [-10.62, 5.467, 0.0], [0.0, 0.0, 50.4]], "symbols": "O O Bi Bi O O Si Si O O O O Bi Bi O O O O Bi Bi O O Si Si O O O O Bi Bi O O O O Bi Bi O O Si Si O O O O Bi Bi O O O O Bi Bi O O Si Si O O O O Bi Bi O O O O Bi Bi O O Si Si O O O O Bi Bi O O O O Bi Bi O O Si Si O O O O Bi Bi O O O O Bi Bi O O Si Si O O O O Bi Bi O O O O Bi Bi O O Si Si O O O O Bi Bi O O O O Bi Bi O O Si Si O O O O Bi Bi O O Mo Si Si Mo Si Si Mo Si Si Mo Si Si Mo Si Si Mo Si Si Mo Si Si Mo Si Si Mo Si Si Mo Si Si Mo Si Si Mo Si Si Mo Si Si Mo Si Si Mo Si Si Mo Si Si Mo Si Si Mo Si Si Mo Si Si Mo Si Si Mo Si Si Mo Si Si Mo Si Si Mo Si Si Mo Si Si Mo Si Si Mo Si Si Mo Si Si Mo Si Si Mo Si Si", "substrate_atoms": 144, "positions_from_the_learned_potential_A": [[-8.94, 4.93, 7.33], [-0.98, 6.01, 7.33], [-5.39, 9.94, 8.32], [-2.73, 6.46, 8.32], [-7.47, 4.85, 9.76], [-4.81, 6.09, 9.75], [-5.04, 7.23, 10.87], [-2.39, 9.18, 10.87], [-1.17, 8.04, 10.66], [-3.83, 8.37, 10.66], [-4.97, 6.65, 12.38], [-7.63, 4.29, 12.38], [-2.63, 6.68, 13.39], [-5.29, 9.72, 13.39], [-1.2, 5.52, 14.67], [-9.17, 5.41, 14.67], [-3.86, 8.15, 14.69], [-1.2, 8.25, 14.69], [-5.29, 6.99, 15.97], [-2.63, 9.41, 15.97], [-2.26, 7.25, 17.07], [-4.92, 9.15, 17.07], [-5.03, 9.95, 18.46], [-2.37, 6.45, 18.46], [-6.44, 5.34, 18.46], [-3.79, 5.6, 18.46], [-4.92, 9.15, 19.85], [-2.26, 7.25, 19.85], [-2.63, 9.41, 20.96], [-5.29, 6.99, 20.96], [-1.2, 8.25, 22.24], [-3.86, 8.15, 22.24], [-9.17, 5.41, 22.25], [-1.2, 5.52, 22.25], [-5.29, 9.72, 23.54], [-2.63, 6.68, 23.54], [-7.53, 4.5, 24.83], [-4.82, 6.48, 24.72], [-5.04, 7.28, 26.1], [-2.37, 9.16, 26.21], [-1.19, 8.0, 26.27], [-3.84, 8.4, 26.26], [-5.22, 6.46, 27.47], [-7.58, 4.52, 27.61], [-3.21, 7.41, 29.59], [-5.14, 10.3, 28.71], [-1.08, 5.01, 30.1], [-9.05, 5.96, 29.74], [1.68, 4.93, 7.33], [-6.29, 6.01, 7.33], [-0.08, 4.47, 8.32], [-8.04, 6.46, 8.32], [3.15, 4.85, 9.76], [0.5, 0.62, 9.75], [0.27, 1.76, 10.87], [2.92, 3.71, 10.87], [-6.48, 8.04, 10.66], [1.48, 2.9, 10.66], [0.34, 1.19, 12.38], [2.99, 4.29, 12.38], [-7.94, 6.68, 13.39], [0.02, 4.26, 13.39], [-6.51, 5.52, 14.67], [1.45, 5.41, 14.67], [1.45, 2.68, 14.69], [-6.51, 8.25, 14.69], [0.02, 1.52, 15.97], [2.68, 3.94, 15.97], [-7.57, 7.25, 17.07], [0.39, 3.68, 17.07], [0.28, 4.49, 18.46], [-7.68, 6.45, 18.46], [4.18, 5.34, 18.46], [-9.1, 5.6, 18.46], [0.39, 3.68, 19.85], [-7.57, 7.25, 19.85], [2.68, 3.94, 20.96], [0.02, 1.52, 20.96], [-6.51, 8.25, 22.24], [1.45, 2.68, 22.24], [1.45, 5.41, 22.25], [-6.51, 5.52, 22.25], [0.02, 4.26, 23.54], [-7.94, 6.68, 23.54], [2.96, 4.52, 24.57], [0.43, 1.08, 24.51], [0.35, 1.74, 25.96], [2.93, 3.77, 25.98], [-6.49, 8.12, 25.95], [1.47, 2.97, 26.12], [0.69, 0.74, 27.16], [3.18, 4.69, 27.28], [-7.31, 6.52, 28.31], [-0.18, 4.14, 28.41], [-6.27, 5.91, 30.1], [1.68, 5.0, 29.63], [-3.63, 4.93, 7.33], [-0.98, 0.54, 7.33], [-5.39, 4.47, 8.32], [2.58, 6.46, 8.32], [-2.16, 4.85, 9.76], [0.5, 6.09, 9.75], [0.27, 7.23, 10.87], [-2.39, 3.71, 10.87], [-1.17, 2.57, 10.66], [-3.83, 2.9, 10.66], [0.34, 6.65, 12.38], [-2.32, 4.29, 12.38], [2.68, 6.68, 13.39], [-5.29, 4.26, 13.39], [4.11, 5.52, 14.67], [-3.86, 5.41, 14.67], [-3.86, 2.68, 14.69], [-1.2, 2.79, 14.69], [0.02, 6.99, 15.97], [-2.63, 3.94, 15.97], [-2.26, 1.78, 17.07], [-4.92, 3.68, 17.07], [-5.03, 4.49, 18.46], [2.94, 6.45, 18.46], [-1.13, 5.34, 18.46], [1.52, 5.6, 18.46], [-4.92, 3.68, 19.85], [-2.26, 1.78, 19.85], [-2.63, 3.94, 20.96], [0.02, 6.99, 20.96], [-1.2, 2.79, 22.24], [-3.86, 2.68, 22.24], [-3.86, 5.41, 22.25], [4.11, 5.52, 22.25], [-5.29, 4.26, 23.54], [2.68, 6.68, 23.54], [-2.32, 4.34, 24.71], [0.22, 6.48, 24.57], [0.16, 7.12, 26.03], [-2.4, 3.54, 26.1], [-1.15, 2.4, 26.13], [-3.82, 2.65, 26.16], [0.3, 6.01, 27.24], [-2.18, 4.33, 27.48], [2.37, 6.5, 28.33], [-5.23, 3.1, 29.36], [-1.09, 1.08, 29.52], [-3.75, 4.46, 30.39], [-7.93, 4.37, 42.99], [-6.14, 6.23, 43.07], [-4.4, 7.98, 43.07], [-9.52, 6.01, 40.79], [-3.5, 8.94, 40.83], [-7.05, 5.28, 40.83], [-7.93, 4.37, 38.55], [-6.15, 6.2, 38.55], [-4.4, 8.02, 38.55], [-9.52, 6.02, 36.3], [-3.5, 8.95, 36.3], [-7.05, 5.29, 36.31], [-7.94, 4.38, 34.09], [-6.17, 6.21, 33.98], [-4.4, 8.03, 34.05], [-9.45, 6.01, 31.81], [-3.52, 9.03, 31.86], [-7.01, 5.27, 31.52], [-3.68, 5.47, 42.99], [-1.9, 7.32, 43.07], [-5.46, 3.61, 43.07], [-5.28, 7.11, 40.79], [-4.56, 4.56, 40.83], [-2.8, 6.37, 40.83], [-3.68, 5.47, 38.55], [-1.91, 7.3, 38.55], [-5.46, 3.64, 38.55], [-5.28, 7.11, 36.29], [-4.56, 4.56, 36.32], [-2.8, 6.37, 36.32], [-3.69, 5.46, 34.05], [-1.9, 7.31, 34.12], [-5.46, 3.63, 34.08], [-5.28, 7.15, 31.79], [-4.62, 4.57, 31.85], [-2.71, 6.37, 32.0], [0.57, 6.56, 42.99], [-2.96, 2.95, 43.07], [-1.21, 4.7, 43.07], [-1.03, 8.2, 40.79], [-0.32, 5.66, 40.83], [-3.86, 2.0, 40.83], [0.56, 6.56, 38.55], [-2.97, 2.92, 38.55], [-1.21, 4.74, 38.55], [-1.03, 8.2, 36.31], [-0.31, 5.65, 36.3], [-3.86, 1.99, 36.29], [0.57, 6.56, 34.06], [-2.94, 2.91, 34.02], [-1.19, 4.71, 33.94], [-1.04, 8.21, 31.88], [-0.33, 5.7, 31.49], [1.5, 7.41, 31.84], [-0.49, 2.19, 42.99], [1.29, 4.04, 43.07], [3.03, 5.79, 43.07], [-2.09, 3.83, 40.79], [-1.38, 1.28, 40.83], [0.39, 3.09, 40.83], [-0.5, 2.19, 38.55], [1.28, 4.02, 38.55], [3.03, 5.83, 38.55], [-2.1, 3.83, 36.29], [-1.38, 1.28, 36.3], [0.38, 3.09, 36.28], [-0.48, 2.19, 34.08], [1.28, 4.04, 34.01], [3.05, 5.84, 33.96], [-2.11, 3.86, 31.74], [-1.28, 1.27, 31.22], [0.34, 3.04, 31.88], [-6.86, 8.75, 42.99], [-5.08, 10.6, 43.07], [-8.65, 6.89, 43.07], [2.16, 4.92, 40.79], [-7.75, 7.84, 40.83], [-5.99, 9.65, 40.83], [-6.87, 8.75, 38.55], [-5.09, 10.58, 38.55], [-8.65, 6.92, 38.55], [2.16, 4.92, 36.29], [-7.75, 7.85, 36.3], [-5.99, 9.66, 36.31], [-6.86, 8.76, 34.04], [-5.1, 10.61, 34.03], [-8.64, 6.92, 34.04], [2.08, 4.91, 31.73], [-7.74, 7.89, 31.85], [-6.03, 9.7, 31.81]], "relaxed_positions_A": [[-8.94, 4.93, 7.33], [-0.98, 6.01, 7.33], [-5.39, 9.94, 8.32], [-2.73, 6.46, 8.32], [-7.47, 4.85, 9.76], [-4.81, 6.09, 9.75], [-5.04, 7.23, 10.87], [-2.39, 9.18, 10.87], [-1.17, 8.04, 10.66], [-3.83, 8.37, 10.66], [-4.97, 6.65, 12.38], [-7.63, 4.29, 12.38], [-2.63, 6.68, 13.39], [-5.29, 9.72, 13.39], [-1.2, 5.52, 14.67], [-9.17, 5.41, 14.67], [-3.86, 8.15, 14.69], [-1.2, 8.25, 14.69], [-5.29, 6.99, 15.97], [-2.63, 9.41, 15.97], [-2.26, 7.25, 17.07], [-4.92, 9.15, 17.07], [-5.03, 9.95, 18.46], [-2.37, 6.45, 18.46], [-6.44, 5.34, 18.46], [-3.79, 5.6, 18.46], [-4.92, 9.15, 19.85], [-2.26, 7.25, 19.85], [-2.63, 9.41, 20.96], [-5.29, 6.99, 20.96], [-1.2, 8.25, 22.24], [-3.86, 8.15, 22.24], [-9.17, 5.41, 22.25], [-1.2, 5.52, 22.25], [-5.29, 9.72, 23.54], [-2.63, 6.68, 23.54], [-7.57, 4.51, 24.74], [-4.84, 6.44, 24.68], [-5.05, 7.25, 26.06], [-2.4, 9.18, 26.14], [-1.19, 8.05, 26.18], [-3.84, 8.37, 26.17], [-5.22, 6.45, 27.44], [-7.65, 4.58, 27.51], [-3.18, 7.51, 29.55], [-5.15, 10.3, 28.75], [-1.05, 5.05, 30.1], [-9.05, 6.01, 29.7], [1.68, 4.93, 7.33], [-6.29, 6.01, 7.33], [-0.08, 4.47, 8.32], [-8.04, 6.46, 8.32], [3.15, 4.85, 9.76], [0.5, 0.62, 9.75], [0.27, 1.76, 10.87], [2.92, 3.71, 10.87], [-6.48, 8.04, 10.66], [1.48, 2.9, 10.66], [0.34, 1.19, 12.38], [2.99, 4.29, 12.38], [-7.94, 6.68, 13.39], [0.02, 4.26, 13.39], [-6.51, 5.52, 14.67], [1.45, 5.41, 14.67], [1.45, 2.68, 14.69], [-6.51, 8.25, 14.69], [0.02, 1.52, 15.97], [2.68, 3.94, 15.97], [-7.57, 7.25, 17.07], [0.39, 3.68, 17.07], [0.28, 4.49, 18.46], [-7.68, 6.45, 18.46], [4.18, 5.34, 18.46], [-9.1, 5.6, 18.46], [0.39, 3.68, 19.85], [-7.57, 7.25, 19.85], [2.68, 3.94, 20.96], [0.02, 1.52, 20.96], [-6.51, 8.25, 22.24], [1.45, 2.68, 22.24], [1.45, 5.41, 22.25], [-6.51, 5.52, 22.25], [0.02, 4.26, 23.54], [-7.94, 6.68, 23.54], [2.95, 4.53, 24.59], [0.41, 1.04, 24.48], [0.31, 1.72, 25.93], [2.92, 3.73, 25.98], [-6.49, 8.08, 25.87], [1.48, 2.9, 26.06], [0.53, 0.72, 27.15], [3.15, 4.56, 27.33], [-7.3, 6.52, 28.29], [-0.15, 4.22, 28.4], [-6.3, 5.89, 30.08], [1.68, 5.12, 29.62], [-3.63, 4.93, 7.33], [-0.98, 0.54, 7.33], [-5.39, 4.47, 8.32], [2.58, 6.46, 8.32], [-2.16, 4.85, 9.76], [0.5, 6.09, 9.75], [0.27, 7.23, 10.87], [-2.39, 3.71, 10.87], [-1.17, 2.57, 10.66], [-3.83, 2.9, 10.66], [0.34, 6.65, 12.38], [-2.32, 4.29, 12.38], [2.68, 6.68, 13.39], [-5.29, 4.26, 13.39], [4.11, 5.52, 14.67], [-3.86, 5.41, 14.67], [-3.86, 2.68, 14.69], [-1.2, 2.79, 14.69], [0.02, 6.99, 15.97], [-2.63, 3.94, 15.97], [-2.26, 1.78, 17.07], [-4.92, 3.68, 17.07], [-5.03, 4.49, 18.46], [2.94, 6.45, 18.46], [-1.13, 5.34, 18.46], [1.52, 5.6, 18.46], [-4.92, 3.68, 19.85], [-2.26, 1.78, 19.85], [-2.63, 3.94, 20.96], [0.02, 6.99, 20.96], [-1.2, 2.79, 22.24], [-3.86, 2.68, 22.24], [-3.86, 5.41, 22.25], [4.11, 5.52, 22.25], [-5.29, 4.26, 23.54], [2.68, 6.68, 23.54], [-2.33, 4.42, 24.69], [0.24, 6.49, 24.56], [0.17, 7.16, 26.0], [-2.4, 3.59, 26.07], [-1.16, 2.46, 26.01], [-3.82, 2.71, 26.11], [0.28, 6.09, 27.25], [-2.16, 4.33, 27.48], [2.44, 6.54, 28.27], [-5.13, 3.11, 29.32], [-1.12, 1.11, 29.55], [-3.76, 4.48, 30.42], [-7.92, 4.38, 43.02], [-6.13, 6.24, 43.1], [-4.39, 7.99, 43.1], [-9.51, 6.02, 40.82], [-3.49, 8.95, 40.86], [-7.04, 5.29, 40.86], [-7.92, 4.39, 38.58], [-6.14, 6.22, 38.59], [-4.39, 8.03, 38.59], [-9.52, 6.03, 36.33], [-3.49, 8.96, 36.3], [-7.04, 5.3, 36.32], [-7.92, 4.39, 34.09], [-6.15, 6.23, 33.98], [-4.38, 8.04, 34.04], [-9.42, 6.04, 31.8], [-3.49, 9.04, 31.82], [-7.01, 5.31, 31.54], [-3.67, 5.48, 43.02], [-1.89, 7.34, 43.1], [-5.45, 3.62, 43.1], [-5.27, 7.12, 40.82], [-4.55, 4.58, 40.86], [-2.79, 6.38, 40.86], [-3.67, 5.48, 38.58], [-1.9, 7.31, 38.59], [-5.45, 3.65, 38.59], [-5.27, 7.12, 36.31], [-4.55, 4.58, 36.33], [-2.8, 6.38, 36.33], [-3.68, 5.48, 34.06], [-1.89, 7.32, 34.09], [-5.46, 3.63, 34.07], [-5.26, 7.16, 31.76], [-4.63, 4.59, 31.87], [-2.72, 6.39, 31.96], [0.58, 6.57, 43.02], [-2.95, 2.96, 43.1], [-1.2, 4.71, 43.1], [-1.02, 8.21, 40.82], [-0.31, 5.67, 40.86], [-3.85, 2.01, 40.86], [0.57, 6.57, 38.58], [-2.96, 2.93, 38.59], [-1.2, 4.75, 38.59], [-1.02, 8.21, 36.34], [-0.3, 5.66, 36.32], [-3.85, 2.0, 36.3], [0.57, 6.57, 34.08], [-2.95, 2.92, 34.05], [-1.2, 4.72, 33.97], [-1.0, 8.2, 31.85], [-0.33, 5.67, 31.53], [1.49, 7.41, 31.88], [-0.48, 2.2, 43.02], [1.3, 4.06, 43.1], [3.04, 5.81, 43.1], [-2.08, 3.84, 40.82], [-1.37, 1.3, 40.86], [0.4, 3.1, 40.86], [-0.49, 2.2, 38.58], [1.29, 4.03, 38.59], [3.04, 5.84, 38.59], [-2.09, 3.84, 36.31], [-1.37, 1.29, 36.32], [0.39, 3.1, 36.29], [-0.48, 2.19, 34.08], [1.28, 4.05, 34.03], [3.05, 5.84, 33.96], [-2.12, 3.85, 31.75], [-1.28, 1.26, 31.25], [0.3, 3.07, 31.89], [-6.85, 8.76, 43.02], [-5.07, 10.62, 43.1], [-8.64, 6.9, 43.1], [2.17, 4.93, 40.82], [-7.74, 7.86, 40.86], [-5.98, 9.66, 40.86], [-6.86, 8.76, 38.58], [-5.08, 10.59, 38.59], [-8.64, 6.93, 38.59], [2.17, 4.93, 36.32], [-7.74, 7.86, 36.32], [-5.98, 9.67, 36.32], [-6.85, 8.78, 34.06], [-5.09, 10.62, 34.01], [-8.63, 6.92, 34.06], [2.09, 4.91, 31.74], [-7.7, 7.87, 31.91], [-6.03, 9.71, 31.78]], "largest_force_eV_per_A": 0.063}, "notes_on_the_results": {"known_limit": "Against measurements of liquid metals on crystals with a gap, this method's works of separation did worse than predicting no change. They are those of ideal, clean faces, and can be many times the measured ones, above all on diamond, SiC and nitrides. Our DFT code often warns that a k-mesh, which is shifted off Γ, lacks the crystal's symmetry. For 107 bulk crystals with that warning, the HSE06 gaps were within 0.1 eV of VASP's. Its effect on the slabs is untested. ", "warnings": ["Bi₂SiO₅'s bare levels, and so the dipole, are those of its partly filled plane, and may be far from a real surface's. So may the line-up, where the crystals hardly bond.", "The joined cell has rearranged, moving an atom of Bi in Bi₂SiO₅ by 1.4 Å, and another search could end elsewhere.", "The crystals have begun to react or mix, and the values include that. These atoms have lost at least half of their shortest bonds to their own crystal, and are bonded to the other: 1 Bi of Bi₂SiO₅ (from O to Si), 3 O of Bi₂SiO₅ (from Bi to Si) and 1 Bi of Bi₂SiO₅ (from O to Mo).", "Alone, the slab of Bi₂SiO₅ has rearranged, moving an atom of O by 2.4 Å. Its bare levels are that slab's, and the work is measured against it."]}, "run_times": ["structure search with the learned potential PET-MAD and D3 (234 atoms): 717 s on 16 vCPUs (AMD EPYC).", "r²SCAN+rVV10 potentials and edges of a bulk crystal in our DFT code (16 atoms): 6 s on 16 vCPUs (AMD EPYC).", "HSE06 band edges of a bulk crystal in our DFT code (16 atoms): 21 s on 16 vCPUs (AMD EPYC).", "r²SCAN+rVV10 relaxation of a slab in our DFT code, 3 runs (90 to 234 atoms): 87 to 1,305 s each on 16 vCPUs (AMD EPYC).", "r²SCAN+rVV10 single point of a slab in our DFT code (234 atoms): 401 s on 60 vCPUs (AMD EPYC).", "r²SCAN+rVV10 single point of a slab in our DFT code, 2 runs (90 to 144 atoms): 86 to 244 s each on 16 vCPUs (AMD EPYC)."]}